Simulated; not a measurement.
{"material": "CoSi2", "structure_type": "fluorite", "space_group": "Fm-3m (225)", "method": "Plane-wave PAW DFT in our DFT code, on a perfect, fully ordered crystal. r²SCAN, PBEsol and RPBE each relaxed it at 0 K within its space group, and searched its primitive cell for a lower electronic or magnetic state. Each keeps its own lattice. The main method is r²SCAN, whose lattice and moments any further method takes, with no such search. Spin–orbit coupling is left out unless it's named. The values are thermal means at 295 K over the interpolated bands' Fermi surface, of both spins. ρλ is the resistivity times the mean free path if every state has the same path, and at equal specularity and reflection a lower one usually means that walls and grain boundaries cost less. Its mean is that of the mean conductivity. The ballistic conductance is per area of the named plane. Sheets are counted in the double-zone scheme where the space group sticks bands together. VASP's values are at 0 K, by linear tetrahedra on its own bands. A separate HSE06 run did search for a lower state, and the doubts give its result. These values have no lab check of their own.", "conventional_cell_by_method": {"r²SCAN": {"a_A": 5.3155}, "PBEsol": {"a_A": 5.3124}, "RPBE": {"a_A": 5.3908}}, "primitive_cell_in_r²SCAN": {"vectors_A": [[0.0, 2.6578, 2.6578], [2.6578, 0.0, 2.6578], [2.6578, 2.6578, 0.0]], "fractional_sites": [["Co", 0.0, 0.0, 0.0], ["Si", 0.25, 0.25, 0.25], ["Si", 0.75, 0.75, 0.75]]}, "by_method": {"r²SCAN": {"rho_lambda_1e-16_ohm_m2": 9.33, "ballistic_conductance_1e15_S_m2": {"(001)": 0.79, "(110)": 0.799, "(111)": 0.826, "mean over all planes": 0.804}, "area_of_both_spins_per_A2": 32.8, "mean_speed_1e5_m_s": 8.18, "states_per_eV_and_atom": 0.32}, "PBEsol": {"rho_lambda_1e-16_ohm_m2": 9.22, "ballistic_conductance_1e15_S_m2": {"(001)": 0.805, "(110)": 0.806, "(111)": 0.835, "mean over all planes": 0.814}, "area_of_both_spins_per_A2": 33.2, "mean_speed_1e5_m_s": 7.87, "states_per_eV_and_atom": 0.338}, "RPBE": {"rho_lambda_1e-16_ohm_m2": 9.48, "ballistic_conductance_1e15_S_m2": {"(001)": 0.784, "(110)": 0.783, "(111)": 0.811, "mean over all planes": 0.791}, "area_of_both_spins_per_A2": 32.2, "mean_speed_1e5_m_s": 7.55, "states_per_eV_and_atom": 0.357}, "r²SCAN with spin–orbit coupling": {"rho_lambda_1e-16_ohm_m2": 9.35, "ballistic_conductance_1e15_S_m2": {"(001)": 0.788, "(110)": 0.797, "(111)": 0.824, "mean over all planes": 0.802}, "area_of_both_spins_per_A2": 32.7, "mean_speed_1e5_m_s": 8.17, "states_per_eV_and_atom": 0.32}, "LAK": {"rho_lambda_1e-16_ohm_m2": 9.4, "ballistic_conductance_1e15_S_m2": {"(001)": 0.781, "(110)": 0.794, "(111)": 0.819, "mean over all planes": 0.798}, "area_of_both_spins_per_A2": 32.5, "mean_speed_1e5_m_s": 8.13, "states_per_eV_and_atom": 0.319}, "TASK": {"rho_lambda_1e-16_ohm_m2": 9.36, "ballistic_conductance_1e15_S_m2": {"(001)": 0.786, "(110)": 0.797, "(111)": 0.822, "mean over all planes": 0.801}, "area_of_both_spins_per_A2": 32.7, "mean_speed_1e5_m_s": 8.63, "states_per_eV_and_atom": 0.303}, "HSE06": {"rho_lambda_1e-16_ohm_m2": 9.3, "ballistic_conductance_1e15_S_m2": {"(001)": 0.782, "(110)": 0.8, "(111)": 0.836, "mean over all planes": 0.807}, "area_of_both_spins_per_A2": 32.9, "mean_speed_1e5_m_s": 9.98, "states_per_eV_and_atom": 0.261}, "r²SCAN in VASP": {"rho_lambda_1e-16_ohm_m2": 9.34, "ballistic_conductance_1e15_S_m2": {"(001)": 0.788, "(110)": 0.8, "(111)": 0.825, "mean over all planes": 0.803}, "area_of_both_spins_per_A2": 32.7, "mean_speed_1e5_m_s": 8.18, "states_per_eV_and_atom": 0.321}}, "mean_rho_lambda": {"range_across_methods_as_percent_of_their_mean": 2.8, "over_copper's_in_the_same_functional": {"r²SCAN": 1.42, "PBEsol": 1.41, "RPBE": 1.37, "r²SCAN with spin–orbit coupling": 1.42, "LAK": 1.43, "TASK": 1.42, "HSE06": 1.41, "r²SCAN in VASP": 1.42}}, "sheets_in_r²SCAN_at_0_K_with_at_least_1_percent_of_the_area": [{"copies": 1, "form": "closed, around holes", "percent_of_the_area": 55.0, "mean_speed_1e5_m_s": 7.23}, {"copies": 1, "form": "closed, around holes", "percent_of_the_area": 31.0, "mean_speed_1e5_m_s": 8.16}, {"copies": 1, "form": "closed, around holes", "percent_of_the_area": 15.0, "mean_speed_1e5_m_s": 11.7}], "percent_of_the_projected_states_within_0.1_eV_of_the_Fermi_level_in_r²SCAN": {"Co s": 1, "Co p": 7, "Co d": 44, "Si s": 4, "Si p": 43, "Si d": 2}, "notes_on_the_results": {"doubts": ["In HSE06 the program warned of a possible lower state, with a gap or unpaired spins, though true metals can get that warning too. A search of the primitive cell found none."]}, "run_times": ["r²SCAN relaxation of the crystal, with a search for lower electronic states, in our DFT code (3 atoms): 21 s on 16 vCPUs (AMD EPYC).", "PBEsol relaxation of the crystal, with a search for lower electronic states, in our DFT code (3 atoms): 14 s on 32 vCPUs (AMD EPYC).", "RPBE relaxation of the crystal, with a search for lower electronic states, in our DFT code (3 atoms): 13 s on 32 vCPUs (AMD EPYC).", "r²SCAN Fermi surface, in our DFT code (3 atoms): 6 s on 16 vCPUs (AMD EPYC).", "PBEsol Fermi surface, in our DFT code (3 atoms): 4 s on 16 vCPUs (AMD EPYC).", "RPBE Fermi surface, in our DFT code (3 atoms): 4 s on 16 vCPUs (AMD EPYC).", "r²SCAN with spin–orbit coupling Fermi surface, in our DFT code (3 atoms): 8 s on 16 vCPUs (AMD EPYC).", "LAK Fermi surface, in our DFT code (3 atoms): 5 s on 16 vCPUs (AMD EPYC).", "TASK Fermi surface, in our DFT code (3 atoms): 5 s on 16 vCPUs (AMD EPYC).", "HSE06 Fermi surface, in our DFT code (3 atoms): 11 s on 16 vCPUs (AMD EPYC).", "HSE06 Fermi surface after a search for lower electronic states, in our DFT code (3 atoms): 152 s on 16 vCPUs (Intel Xeon)."]}